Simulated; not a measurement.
{"material": "Pm-3m HoHg(110) on R-3m CdCN₂(01-12)", "family": "metals on semiconductors and insulators", "design": {"substrate": "CdCN2", "film": "HoHg", "fit": 1}, "method": "One abrupt interface between two stoichiometric slabs in vacuum, at 0 K, with the film strained to the substrate. Indices are on the axes of each space group's standard setting. Each crystal was relaxed beforehand in r²SCAN+rVV10 in VASP. The learned potential PET-MAD ranked its faces and endings, and with D3 chose the arrangement, and but for magnetic metals and some other magnets set the film's thinning and inner displacements and each slab's far face, which DFT holds as they are. r²SCAN+rVV10 in our DFT code (PAW, 480 eV, dipole correction) relaxed up to 6 Å on each side of the interface, and the same atoms of each slab alone, for up to three pairs of endings. The values are those of the pair with the highest work of separation less the cost of its two cuts, which is the potential's less what the bare slabs gain in DFT. Band edges are those of the unstrained bulk crystals in HSE06, plus any spin–orbit shift from r²SCAN in VASP, lined up by the atoms' potentials in each slab's middle, and followed to the interface along any field there.", "check_against_measurements": {"summary": "The barriers were compared with published measurements on 249 pairs, whatever face was measured and with a pair's two barriers related by its measured gap, and were 0.45 eV off for electrons and 0.53 for holes (root mean square), with the largest misses on wide gaps. Their differences between two substrates under one metal beat predicting none, though for electrons only narrowly without the gaps of over 5 eV, but those between two metals on one substrate didn't: they were 0.44 eV off against 0.38, though 70% of those measured at 0.2 eV or more had the right sign. The works were compared with those of 62 pairs, mostly from liquid drops on ceramics or glass and then raised by 28% (the median by which the solid metals' calculated surface energies exceed their liquids' measured surface tensions), and were 0.76 J/m² too high on average, most of all on nitrides, SiC and diamond, and their differences were worse than predicting none (1.04 against 0.54 J/m²). The dipole is unchecked. Where two metals' barriers were calculated to differ by 0.65 eV or more, the measured difference was typically a third of that, so a ranking of metals is the calculation's, and may not hold in real contacts. The 25 electron barriers that were calculated at 0.6 eV or less, with 1.5 eV or more for holes, were 0.5 eV too low on average. About a fifth of the library was added after this comparison: most of its magnets, ordered alloys and semimetals, every crystal of over 24 atoms, and those with Pr, Nd or a noble gas. Eleven electron barriers with those metals, seven of them Cr's, were then 0.77 eV off, or 0.43 without Cr on BN, which was 2.2 eV too low. Three more were stopped unfinished.", "properties": {"electron barrier": {"bar": "missed, with an error in a change of substrate of 0.63 eV, against a bar of 0.40 and 1.31 for predicting no change", "least_change_taken_as_resolved": "0.65 eV"}, "hole barrier": {"bar": "missed, with an error in a change of substrate of 0.80 eV, against a bar of 0.40 and 1.71 for predicting no change", "least_change_taken_as_resolved": "0.8 eV"}}, "failed": {"a barrier's change between two metals on one substrate": "an error of 0.44 eV, against a bar of 0.40 and 0.38 for predicting no change", "work of separation": "an error in a change of 1.04 J/m², against a bar of 0.45 and 0.54 for predicting no change"}}, "known_limit": "Against measurements of liquid metals on crystals with a gap, this method's works of separation did worse than predicting no change. They are those of ideal, clean faces, and can be many times the measured ones, above all on diamond, SiC and nitrides. Where our DFT code holds a lanthanide's 4f shell in the core, it uses pslibrary's PAW files with an added f projector. That projector was set by agreement with VASP, so a repeat in VASP isn't wholly independent. Our DFT code often warns that a k-mesh, which is shifted off Γ, lacks the crystal's symmetry. For 107 bulk crystals with that warning, the HSE06 gaps were within 0.1 eV of VASP's. Its effect on the slabs is untested.", "warnings": ["The 4f electrons of Ho are held in the core, as for a trivalent atom, by pslibrary's PAW files with an added f projector that was set by agreement with VASP.", "Nothing tests how far the two crystals would react in time, or whether this interface could be grown. Other faces, endings or oxygen contents can give very different values."], "caution": "Some of these results are doubtful; see the notes after them.", "substrate": {"formula": "CdCN2", "space_group": "R-3m", "lattice_lengths_A": [3.533, 3.533, 14.586], "face": "(01-12)", "cells_in_the_ending": 1, "outer_planes_before_relaxing": "N, CdC at 0.5 Å, N at 1.0 Å, N at 2.8 Å", "on_the_relaxed_bare_face": "each element's outermost atom lies at a depth of 0.0 Å for N, 0.3 Å for C and 0.4 Å for Cd", "hse06_gap_eV": 3.6, "r2scan_rvv10_gap_without_spin_orbit_coupling_eV": 2.73, "spin_orbit_coupling_included": true, "bare_ionisation_energy_eV": 5.7, "bare_electron_affinity_eV": 2.11}, "film": {"formula": "HoHg", "space_group": "Pm-3m", "lattice_lengths_A": [3.66, 3.66, 3.66], "face": "(110)", "cells_in_the_ending": 1, "outer_planes_before_relaxing": "HoHg, HoHg at 2.6 Å", "on_the_relaxed_bare_face": "each element's outermost atom lies at a depth of 0.0 Å for Ho and 0.0 Å for Hg", "note": "The lattice lengths are the unstrained crystal's, and the bare levels the strained film's.", "bare_work_function_eV": 3.83}, "fit": "1 cell of HoHg(110) on 1 of CdCN₂(01-12), with [001] along [2-1-10], in 18.6 Å² and 38 atoms; the film is strained by +1.9% and −3.5% in the plane and +1.4% along its normal", "values": {"electron_barrier_eV": 1.31, "hole_barrier_eV": 2.29, "work_of_separation_J_per_m2": 1.93, "shortest_distance_across_A": 2.29, "interface_dipole_eV": 0.41}, "standard_errors": {}, "definitions": {"electron_barrier_eV": "The substrate's conduction edge less the Fermi level.", "hole_barrier_eV": "The Fermi level less the substrate's valence edge.", "work_of_separation_J_per_m2": "The energy to part the interface into two relaxed slabs, with the film still strained.", "shortest_distance_across_A": "The shortest distance between an atom of the substrate and one of the film.", "interface_dipole_eV": "How far joining raises the film's levels against the substrate's, from where a common vacuum level puts them."}, "search": ["the learned potential PET-MAD, with D3's dispersion, relaxed 32 placings, and has a work of separation of 1.76 J/m² for this one", "CdCN₂ ends, before relaxing and in one cell of its face, in N, CdC at 0.5 Å, N at 1.0 Å, N at 2.8 Å", "HoHg ends, before relaxing and in one cell of its face, in HoHg, HoHg at 2.6 Å", "the potential has no spin, and was given Y in place of Ho"], "other_endings": [], "bonding": "shortest distance across 2.29 Å (Ho–N, the film's atom first); contacts within 1.17 times their covalent radii and 0.7 Å of both atoms' shortest: Ho–N 10.7 per nm² at 2.29–2.31 Å, Ho–C 5.4 per nm² at 2.90 Å, Hg–Cd 5.4 per nm² at 3.01 Å", "structure": {"cell_A": [[3.533, 0.0, 0.0], [0.0, 5.273, 0.0], [0.0, 0.0, 44.8]], "symbols": "N Cd C N N Cd C N N Cd C N N Cd C N N Cd C N N Cd C N N Cd C N Ho Hg Ho Hg Ho Hg Ho Hg Ho Hg", "substrate_atoms": 28, "positions_from_the_learned_potential_A": [[1.77, 1.88, 7.11], [0.0, 3.27, 7.51], [1.77, 0.7, 7.42], [1.77, 4.78, 7.76], [3.53, 3.13, 9.86], [1.77, 4.62, 10.2], [3.53, 1.98, 10.27], [0.0, 0.82, 10.68], [1.77, 4.31, 12.56], [0.0, 0.54, 13.04], [1.77, 3.17, 13.04], [1.77, 2.04, 13.51], [3.53, 0.22, 15.38], [1.77, 1.72, 15.86], [0.0, 4.36, 15.86], [0.0, 3.22, 16.33], [1.77, 1.4, 18.2], [0.0, 2.91, 18.68], [1.77, 0.27, 18.68], [1.77, 4.41, 19.15], [0.01, 2.56, 21.03], [1.76, 4.17, 21.4], [3.53, 1.49, 21.62], [3.52, 0.39, 22.19], [1.84, 3.54, 23.58], [3.48, 5.12, 24.42], [1.43, 2.77, 24.4], [1.02, 2.07, 25.34], [2.69, 1.94, 37.63], [0.93, 4.58, 37.69], [2.7, 4.58, 34.98], [0.93, 1.95, 34.99], [2.7, 1.95, 32.31], [0.93, 4.59, 32.31], [2.67, 4.58, 29.7], [0.94, 1.96, 29.56], [2.81, 1.96, 26.84], [0.89, 4.64, 27.24]], "relaxed_positions_A": [[1.77, 1.88, 7.11], [0.0, 3.27, 7.51], [1.77, 0.7, 7.42], [1.77, 4.78, 7.76], [3.53, 3.13, 9.86], [1.77, 4.62, 10.2], [3.53, 1.98, 10.27], [0.0, 0.82, 10.68], [1.77, 4.31, 12.56], [0.0, 0.54, 13.04], [1.77, 3.17, 13.04], [1.77, 2.04, 13.51], [3.53, 0.22, 15.38], [1.77, 1.72, 15.86], [0.0, 4.36, 15.86], [0.0, 3.22, 16.33], [1.77, 1.4, 18.2], [0.0, 2.91, 18.68], [1.77, 0.27, 18.68], [1.77, 4.41, 19.15], [0.01, 2.56, 20.99], [1.76, 4.12, 21.45], [3.54, 1.47, 21.55], [3.53, 0.37, 22.11], [1.87, 3.54, 23.6], [3.47, 5.15, 24.46], [1.42, 2.82, 24.46], [0.98, 2.19, 25.43], [2.63, 1.86, 37.56], [0.86, 4.5, 37.62], [2.63, 4.5, 34.92], [0.86, 1.87, 34.93], [2.63, 1.87, 32.25], [0.86, 4.51, 32.25], [2.58, 4.53, 29.7], [0.85, 1.93, 29.61], [2.76, 1.89, 26.87], [0.85, 4.62, 27.28]], "largest_force_eV_per_A": 0.071}, "notes_on_the_results": {"warnings": ["The joined cell has rearranged, moving an atom of N in CdCN₂ by 1.2 Å, and another search could end elsewhere."]}, "run_times": ["structure search with the learned potential PET-MAD and D3 (38 atoms): 138 s on 16 vCPUs (AMD EPYC).", "r²SCAN+rVV10 potentials and edges of a bulk crystal in our DFT code (4 atoms): 4 s on 16 vCPUs (AMD EPYC).", "HSE06 band edges of a bulk crystal in our DFT code (4 atoms): 6 s on 16 vCPUs (AMD EPYC).", "r²SCAN+rVV10 relaxation of a slab in our DFT code, 3 runs (10 to 38 atoms): 29 to 242 s each on 16 vCPUs (Intel Xeon).", "r²SCAN+rVV10 single point of a slab in our DFT code, 3 runs (10 to 38 atoms): 16 to 90 s each on 16 vCPUs (Intel Xeon)."]}